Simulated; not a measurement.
{"reaction": "SiH2ClN(CH3)2 + HCl → SiHCl2N(CH3)2 + H2", "what": "Protolysis in the gas: the Cl of HCl takes the place of H on Si, and that leaves with its H.", "about": "One reaction of two uncharged molecules in the gas. The first is a precursor for atomic layer or chemical vapour deposition, a fragment of one or the product of its earlier exchanges, and the other a co-reactant, etchant, by-product or radical that it may meet. Such reactions run where doses overlap, and are only analogues of those on a surface. The reaction was listed by rule, so the same pair may react faster in another way, and its molecules may never have been made. Each is taken as a monomer, though some, such as BH3 and many of Al's, dimerise. Formulas show which atoms are joined, and no multiple bonds.", "method": {"program": "PySCF 2.15.1, in Gaussian basis sets with density fitting. Elements beyond Kr have scalar-relativistic core potentials, and lighter ones no relativity.", "search": "The learned potential OrbMol-v2 searched each molecule's shapes, conformers and spins. It sought the path from random guesses with the bonds half made, and by drawing the free molecules together, and followed each saddle down on both sides. Isomers of one complex are taken to interconvert freely.", "structures": "The lowest few forms of each molecule and the lowest path's saddles were relaxed in ωB97X-D3(BJ), in def2-TZVP with def2-SVP on C and H. So were that path's intermediates, and the reactants' complex and the deepest one where the potential binds them by over 34 kJ/mol, in one whole spin. That functional also gave the harmonic vibrations (by finite differences), the dipoles, the Mayer bond orders and the Hirshfeld charges, whose free atoms are spherical, spin-restricted Hartree–Fock ones.", "energies": "Single points on those structures in def2-TZVPD, with no counterpoise correction. ωB97M-V is the main method, and each molecule has the spin that is lowest in it. Open shells are unrestricted, and so is a singlet saddle, pair's complex or molecule with a partly filled d shell, where ωB97X-D3(BJ) finds that lower. Those states were tested for stability only in that functional, from which the others start. The d⁰ molecules of Cr, Ru and Os were tested too, unless a doubt says otherwise, but are taken as open shells only where all four functionals prefer that by 8 kJ/mol or more, since exact exchange favours it. Other singlet molecules are restricted and untested. r²SCAN has no exact exchange, and usually puts barriers too low. Spin–orbit coupling is left out, but for the levels of free O, OH and halogen atoms, which are from separate first-order PBE0 runs in our DFT code.", "CCSD(T)": "On restricted Hartree–Fock orbitals with a frozen core, in def2-TZVPP, plus MP2's change on going to def2-QZVPP. It isn't extrapolated to a complete basis. Transition metals' outer s and p shells, and the d shells of Ga to Br and In to I, are correlated in these valence bases with no counterpoise correction, which overbinds their saddles and complexes (by up to 26 kJ/mol, or 39%, in a few tests in MP2).", "thermal_terms": "Ideal gases at 1 bar, of rigid rotors with unscaled harmonic vibrations, each in one conformer. The entropy of modes under about 100 cm⁻¹ is damped by Grimme's formula. All the methods share these terms.", "rates": "Transition-state theory from the free reactants over each saddle, with Eckart's tunnelling. That is in series with their meeting, as hard spheres 5 Å across, and with the products' parting, by detailed balance with such a meeting (or for a single product, with its falling apart at kT/h). They're forward rates, in the limit of high pressure, with any complex in a steady state. An error of 10 kJ/mol changes one eightfold at 300 °C. The shared entropies' error can be tenfold too, and isn't in the spread."}, "known_errors": ["Against measurements on small molecules, ωB97M-V missed three of our five marks. Its reaction enthalpies are off by 7 kJ/mol on average (8%) in 27 cases with no transition metal, which passed, and by 20 (24%) in 14 with one, which missed. Its 16 rates of abstraction are off threefold on average, which passed. Its 12 other rates are off twentyfold, and their changes between like cases by 106%, which missed. The worst are its only two of transition metals: Ti(NMe2)4 with NH3 is ten million times too slow, for no known reason, and Fe(CO)4 with H2, which changes spin, 20,000 times too fast. Its 20 activation energies are off by 7 kJ/mol (42%), which missed. In that order CCSD(T), which lacks that Ti case, is off by 6%, 16%, elevenfold, eightfold and 21%. Four more cases have no calculated rate. Nearly all the rates are of silanes and germanes, and none is of Mo, W, Ru, Rh or Ir, nor of an exchange between centres, a silylation, an addition to an oxo or a transfer of O.", "In 47 random cases with a rate, most of them small, a separate search from other random starts gave one over ten times higher in 1 (2%), by 300,000 times, and over ten times lower in 2.", "DFT refines only the potential's lowest saddle for a stage, unless that fails. "], "molecules": {"SiH2ClN(CH3)2": {"spin": "singlet", "reacting_bonds": ["Si–H 1.48 Å, order 0.95"], "charges_e": ["Si +0.36"], "dipole_D": 2.21, "symmetry_number": 1}, "HCl": {"spin": "singlet", "reacting_bonds": ["H–Cl 1.28 Å, order 0.99"], "dipole_D": 1.26, "symmetry_number": 1}, "SiHCl2N(CH3)2": {"spin": "singlet", "reacting_bonds": ["Si–Cl 2.04 Å, order 1.17"], "charges_e": ["Si +0.37"], "dipole_D": 2.58, "symmetry_number": 1}, "H2": {"spin": "singlet", "reacting_bonds": ["H–H 0.76 Å, order 1.00"], "dipole_D": 0.0, "symmetry_number": 2}}, "reaction_enthalpy_at_298_K_kJ_mol": {"ωB97M-V": -88.3, "PW6B95-D3(BJ)": -89.3, "PBE0-D3(BJ)": -86.6, "r²SCAN-D4": -93.3, "CCSD(T)": -85.7, "range": "7.6 kJ/mol, 9% of their mean size", "signs": "agree"}, "of_which_zero_point_kJ_mol": -8.4, "reaction_entropy_at_298_K_J_mol_K": -19.6, "ωB97M-V_reaction_free_energy_at_1_bar_kJ_mol": {"100 °C": -81.0, "200 °C": -79.3, "300 °C": -77.8, "400 °C": -76.5}, "paths": [{"whole_spin": "singlet", "tries": 176, "path": "The lowest found. A lower one may exist.", "stages": [{"saddle_between": "the reactants' complex and the products' complex, by descents on the potential, whose saddle is like this one", "imaginary_mode_cm-1": "692i", "enthalpy_over_the_free_reactants_at_298_K_kJ_mol": {"ωB97M-V": 127.0, "PW6B95-D3(BJ)": 118.3, "PBE0-D3(BJ)": 111.2, "r²SCAN-D4": 106.0, "CCSD(T)": 136.2, "range": "30.2 kJ/mol, 25% of their mean size", "signs": "agree"}, "of_which_zero_point_kJ_mol": 3.9, "entropy_at_298_K_J_mol_K": -142.6, "parting": ["Si–H 1.72 Å, order 0.40", "H–Cl 1.74 Å, order 0.25"], "forming": ["Si–Cl 2.53 Å, order 0.57", "H–H 0.89 Å, order 0.50"], "other_bonds_between_the_two": ["Si–H 1.82 Å, order 0.20"], "charge_on_the_first_reactants_atoms_e": 0.2, "structure_Å": "C 0.00 0.00 0.00; H 0.71 0.38 -0.75; H -0.37 0.85 0.58; H 0.54 -0.68 0.68; N -1.10 -0.70 -0.66; C -0.66 -1.84 -1.45; H -0.24 -2.64 -0.81; H -1.50 -2.27 -2.01; H 0.10 -1.51 -2.18; Si -2.72 -0.44 -0.33; H -3.25 -0.56 1.30; H -3.77 -0.63 -1.33; Cl -2.88 1.59 0.11; Cl -3.17 -2.88 0.17; H -3.29 -1.42 1.09"}]}], "rates": {"°C": [100, 200, 300, 400], "log10_rate_constant_cm3_per_molecule_and_s": {"ωB97M-V": [-31.5, -27.6, -25.0, -23.1], "PW6B95-D3(BJ)": [-30.3, -26.6, -24.2, -22.4], "PBE0-D3(BJ)": [-29.3, -25.8, -23.5, -21.9], "r²SCAN-D4": [-28.5, -25.2, -23.1, -21.5], "CCSD(T)": [-32.8, -28.6, -25.8, -23.8], "range": [4.3, 3.4, 2.7, 2.3]}, "ωB97M-V_log10_chance_per_collision": [-22.1, -18.2, -15.7, -13.9], "ωB97M-V_limited_at_300_°C_by": "a saddle", "ωB97M-V_tunnelling_factor_at_the_highest_saddle": [1.4, 1.2, 1.1, 1.1]}, "run_times": ["search over shapes, conformers and spins, with the learned potential OrbMol-v2, 4 runs (2 to 13 atoms): 10 to 41 s each on 4 vCPUs (AMD EPYC, Intel Xeon).", "ωB97X-D3(BJ) relaxations and vibrations, and single points in four functionals, in PySCF, 2 runs (13 atoms): 227 to 330 s each on 8 vCPUs (AMD EPYC, Intel Xeon).", "ωB97X-D3(BJ) relaxations and vibrations, and single points in four functionals, in PySCF, 2 runs (2 atoms): 8 s each on 4 vCPUs (AMD EPYC).", "search for a reaction's path, with the learned potential OrbMol-v2, 2 runs (15 atoms): 353 to 488 s each on 16 vCPUs (AMD EPYC).", "ωB97X-D3(BJ) saddle search and vibrations, and single points in four functionals, in PySCF (15 atoms): 895 s on 8 vCPUs (AMD EPYC).", "CCSD(T) in a triple-zeta basis, and MP2 in that and a quadruple-zeta one, in PySCF, 2 runs (13 to 15 atoms): 869 to 1,085 s each on 16 vCPUs (AMD EPYC, Intel Xeon).", "CCSD(T) in a triple-zeta basis, and MP2 in that and a quadruple-zeta one, in PySCF (13 atoms): 1,126 s on 8 vCPUs (AMD EPYC).", "CCSD(T) in a triple-zeta basis, and MP2 in that and a quadruple-zeta one, in PySCF, 2 runs (2 atoms): 4 s each on 4 vCPUs (AMD EPYC)."]}